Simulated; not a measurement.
{"formula": "La6Al2GeS14", "space_group": "P3", "property": "effective masses", "method": {"name": "r²SCAN without spin–orbit coupling or phonons, as the bare bands' conductivity masses, averaged over each edge's carriers at 300 K", "program": "The DFT code and BoltzTraP2 26.3.1", "known_error": "In our tests against HSE06 with spin–orbit coupling, r²SCAN's mean masses were 8% off for the electrons of 12 semiconductors and 13% off for the holes of nine, which were mostly too light."}, "notes": ["A carrier's mass is the harmonic mean over directions.", "The distance to the next band is the least at one k-point, among the states within 0.1 eV of the edge.", "The remaining notes are on the crystal's structure and ground state.", "The gap in r²SCAN is typically 20 to 30% too narrow, by our tests."], "values": {"electron_mass_mₑ": 2.5, "electron_masses_by_direction_mₑ": {"in the ab plane": 6.2, "along c": 1.1}, "electron_density_of_states_mass_mₑ": 5.3, "effective_density_of_conduction_states_at_300_K_per_cm3": 3e+20, "conduction_bottom_at": "K", "distance_to_the_next_conduction_band_eV": 0.15, "hole_mass_mₑ": 0.91, "hole_masses_by_direction_mₑ": {"in the ab plane": 2.2, "along c": 0.42}, "hole_density_of_states_mass_mₑ": 1.1, "effective_density_of_valence_states_at_300_K_per_cm3": 2.9e+19, "valence_top_at": "Γ", "distance_to_the_next_valence_band_eV": 0.05}, "structure": {"cell": {"a": 10.289, "c": 5.936}, "sites": [["La", "3d", 0.102, 0.2993, 0], ["La", "3d", 0.4598, 0.4321, 0.5129], ["Al", "1a", 0, 0, 0.586], ["Al", "1b", "1/3", "2/3", 0.7409], ["Ge", "1c", "2/3", "1/3", 0.0893], ["S", "1a", 0, 0, 0.2146], ["S", "1c", "2/3", "1/3", 0.7216], ["S", "3d", 0.1026, 0.5805, 0.9676], ["S", "3d", 0.1825, 0.4351, 0.512], ["S", "3d", 0.231, 0.1462, 0.7311], ["S", "3d", 0.4407, 0.1857, 0.2361]], "relaxed_in": "r²SCAN", "starting_structure": "a guess, made by putting other elements into another crystal's structure, and relaxing or resizing it with learned potentials"}, "ground_state": {"method": "r²SCAN", "program": "dft", "energy_above_hull_meV_per_atom": 1, "magnetic_order": "none"}, "run_times": {"this_property": ["r²SCAN single point with band energies, 6 runs (23 atoms, 24 k-points): from 14 s (bands at 22 k-points) to 93 s (bands at 320 k-points) on 16 vCPUs (AMD EPYC), summing to 5.9 min.", "r²SCAN single point with band energies (23 atoms, 24 k-points, bands at 1 k-point): 20 s on 4 vCPUs (AMD EPYC).", "BoltzTraP2, band interpolation and Boltzmann transport (23 atoms, 6 bands, 433 irreducible k-points): 19 s on 4 vCPUs (AMD EPYC).", "Together these used 97 vCPU-minutes."]}}